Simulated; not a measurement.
{"material": "P6₃/mmc MgMoN₂(10-12) on Pnma SrZrO₃(010)", "family": "junctions of semiconductors and insulators", "design": {"substrate": "SrZrO3", "film": "MgMoN2", "fit": 1}, "method": "One abrupt interface between two stoichiometric slabs in vacuum, at 0 K, with the film strained to the substrate. Indices are on the axes of each space group's standard setting. Each crystal was relaxed beforehand in r²SCAN+rVV10 in VASP. The learned potential PET-MAD ranked its faces and endings, and with D3 chose the arrangement, and but for magnetic metals and some other magnets set the film's thinning and inner displacements and each slab's far face, which DFT holds as they are. r²SCAN+rVV10 in our DFT code (PAW, 480 eV, dipole correction) relaxed up to 6 Å on each side of the interface, and the same atoms of each slab alone, for up to three pairs of endings. The values are those of the pair with the highest work of separation less the cost of its two cuts, which is the potential's less what the bare slabs gain in DFT. Band edges are those of the unstrained bulk crystals in HSE06, plus any spin–orbit shift from r²SCAN in VASP, lined up by the atoms' potentials in each slab's middle, and followed to the interface along any field there.", "check_against_measurements": {"summary": "The valence offsets were compared with published measurements on 103 pairs, whatever face was measured, and the conduction offsets on 40, many of them derived from measured gaps. They were 0.91 and 0.93 eV off (root mean square). Half of the valence offsets were within 0.38 eV, but 19 missed by over 1 eV, and the worst by 3.9 eV. Sorted afterwards, those with a face that is said to be made neutral by a partly filled plane, or with a warning of a field, did no better than predicting no change, and those with a gap of over 6 eV were about 1.2 eV off. The work and the dipole are unchecked. About a fifth of the library was added after this comparison: most of its magnets, ordered alloys and semimetals, every crystal of over 24 atoms, and those with Pr, Nd or a noble gas.", "properties": {"valence offset": {"bar": "missed, with a mean error in a change of 0.92 eV, against a bar of 0.35 and 1.76 for predicting no change", "least_change_taken_as_resolved": "0.95 eV"}, "conduction offset": {"bar": "missed, with a mean error in a change of 0.70 eV, against a bar of 0.35 and 1.42 for predicting no change", "least_change_taken_as_resolved": "0.95 eV"}}}, "warnings": ["Nothing tests how far the two crystals would react in time, or whether this interface could be grown. Other faces, endings or oxygen contents can give very different values."], "caution": "Some of these results are doubtful; see the notes after them.", "substrate": {"formula": "SrZrO3", "space_group": "Pnma", "lattice_lengths_A": [5.826, 8.203, 5.782], "face": "(010)", "cells_in_the_ending": 1, "outer_planes_before_relaxing": "O₂, Zr₂ at 0.3 Å, O₂ at 0.6 Å, Sr₂O₂ at 2.4 Å", "on_the_relaxed_bare_face": "each element's outermost atom lies at a depth of 0.0 Å for O, 0.3 Å for Zr and 2.1 Å for Sr", "hse06_gap_eV": 5.3, "r2scan_rvv10_gap_without_spin_orbit_coupling_eV": 4.28, "spin_orbit_coupling_included": true, "bare_ionisation_energy_eV": 6.74, "bare_electron_affinity_eV": 1.43}, "film": {"formula": "MgMoN2", "space_group": "P6_3/mmc", "lattice_lengths_A": [2.906, 2.906, 10.504], "face": "(10-12)", "cells_in_the_ending": 1, "outer_planes_before_relaxing": "N, MoN at 1.1 Å, Mg₂N at 1.4 Å, Mo at 1.7 Å", "on_the_relaxed_bare_face": "each element's outermost atom lies at a depth of 0.0 Å for N, 1.0 Å for Mo and 1.0 Å for Mg", "note": "The lattice lengths are the unstrained crystal's, and the bare levels the strained film's.", "hse06_gap_eV": 1.28, "r2scan_rvv10_gap_without_spin_orbit_coupling_eV": 0.87, "spin_orbit_coupling_included": true, "bare_ionisation_energy_eV": 4.63, "bare_electron_affinity_eV": 3.35}, "fit": "2 cells of MgMoN₂(10-12) on 2 of SrZrO₃(010), with [1-210] along [001], in 67.4 Å² and 260 atoms; the film is strained by +0.0% and −0.5% in the plane and +0.3% along its normal", "values": {"valence_offset_eV": 3.35, "conduction_offset_eV": -0.67, "work_of_separation_J_per_m2": 1.87, "shortest_distance_across_A": 2.02, "interface_dipole_eV": 1.24, "alignment": "straddling (type I), with the lower conduction edge in MgMoN₂ and the higher valence edge in MgMoN₂"}, "standard_errors": {}, "definitions": {"valence_offset_eV": "The film's valence edge less the substrate's.", "conduction_offset_eV": "The film's conduction edge less the substrate's.", "work_of_separation_J_per_m2": "The energy to part the interface into two relaxed slabs, with the film still strained.", "shortest_distance_across_A": "The shortest distance between an atom of the substrate and one of the film.", "interface_dipole_eV": "How far joining raises the film's levels against the substrate's, from where a common vacuum level puts them."}, "search": ["the learned potential PET-MAD, with D3's dispersion, relaxed 32 placings of 2 pairs of endings, and has a work of separation of 1.91 J/m² for this one", "SrZrO₃ ends, before relaxing and in one cell of its face, in O₂, Zr₂ at 0.3 Å, O₂ at 0.6 Å, Sr₂O₂ at 2.4 Å", "MgMoN₂ ends, before relaxing and in one cell of its face, in N, MoN at 1.1 Å, Mg₂N at 1.4 Å, Mo at 1.7 Å"], "other_endings": ["in the same DFT with SrZrO₃ ending in Sr₂O₂, O₂ at 1.7 Å, Zr₂ at 2.1 Å, O₂ at 2.4 Å, which ranks 0.98 J/m² behind: valence offset +3.35 eV, conduction offset −0.68 eV, dipole +2.70 eV and work of separation 0.89 J/m², with a bare ionisation energy of 5.27 eV for SrZrO₃ and Mg–O nearest across (its joined cell's furthest atom, of Mg, moved 0.89 Å; less sure, for next to no gap in the joined cell and states deep in a bare slab's gap)"], "bonding": "shortest distance across 2.02 Å (Mo–O, the film's atom first); contacts within 1.17 times their covalent radii and 0.7 Å of both atoms' shortest: Mo–O 5.9 per nm² at 2.02–2.17 Å, Mg–O 3.0 per nm² at 2.11–2.21 Å, N–Zr 8.9 per nm² at 2.17–2.70 Å, Mg–Zr 1.5 per nm² at 2.89 Å", "structure": {"cell_A": [[5.782, 0.0, 0.0], [0.0, 11.652, 0.0], [0.0, 0.0, 56.0]], "symbols": "Sr Sr O O O O Zr Zr O O Sr Sr O O O O Zr Zr O O Sr Sr O O O O Zr Zr O O Sr Sr O O O O Zr Zr O O Sr Sr O O O O Zr Zr O O Sr Sr O O O O Zr Zr O O Sr Sr O O O O Zr Zr O O Sr Sr O O O O Zr Zr O O Sr Sr O O O O Zr Zr O O Sr Sr O O O O Zr Zr O O N Mo N Mg Mg N Mo N N Mo N Mg Mg N Mo N N Mo N Mg Mg N Mo N N Mo N Mg Mg N Mo N N Mo N Mg Mg N Mo N N Mo N Mg Mg N Mo N N Mo N Mg Mg N Mo N N Mo N Mg Mg N Mo N N Mo N Mg Mg N Mo N N Mo N Mg Mg N Mo N N Mo N Mg Mg N Mo N N Mo N Mg Mg N Mo N N Mo N Mg Mg N Mo N N Mo N Mg Mg N Mo N N Mo N Mg Mg N Mo N N Mo N Mg Mg N Mo N N Mo N Mg Mg N Mo N N Mo N Mg Mg N Mo N N Mo N Mg Mg N Mo N N Mo N Mg Mg N Mo N", "substrate_atoms": 100, "positions_from_the_learned_potential_A": [[3.01, 0.24, 6.87], [5.67, 3.15, 6.88], [3.27, 2.74, 6.73], [5.4, 5.65, 6.73], [1.16, 1.74, 8.47], [1.73, 4.65, 8.47], [0.01, 0.02, 8.73], [2.88, 2.93, 8.73], [4.62, 4.08, 9.03], [4.06, 1.17, 9.03], [2.91, 5.64, 10.84], [5.76, 2.73, 10.84], [2.48, 3.03, 10.82], [0.41, 0.12, 10.82], [4.12, 1.24, 12.55], [4.55, 4.15, 12.55], [2.89, 2.91, 12.86], [0.0, 0.0, 12.86], [1.66, 4.59, 13.18], [1.23, 1.67, 13.18], [2.86, 0.18, 14.91], [0.04, 3.09, 14.91], [3.31, 2.81, 14.91], [5.36, 5.72, 14.91], [1.23, 1.67, 16.65], [1.66, 4.59, 16.65], [0.0, 0.0, 16.96], [2.89, 2.91, 16.96], [4.55, 4.15, 17.28], [4.12, 1.24, 17.28], [2.93, 5.65, 19.01], [5.75, 2.74, 19.01], [2.47, 3.02, 19.01], [0.42, 0.11, 19.01], [4.15, 1.24, 20.66], [4.56, 4.18, 20.97], [2.85, 2.85, 21.07], [0.02, 11.65, 21.02], [1.72, 4.66, 21.21], [1.09, 1.75, 21.14], [2.87, 11.59, 23.49], [5.67, 2.71, 23.06], [3.05, 2.35, 23.01], [5.67, 6.45, 23.19], [1.44, 1.45, 25.17], [1.41, 4.43, 24.02], [5.73, 11.64, 25.17], [2.86, 3.21, 24.94], [4.28, 4.47, 24.07], [4.27, 1.46, 25.24], [3.01, 6.06, 6.87], [5.67, 8.98, 6.88], [3.27, 8.56, 6.73], [5.4, 11.47, 6.73], [1.16, 7.56, 8.47], [1.73, 10.48, 8.47], [0.01, 5.85, 8.73], [2.88, 8.76, 8.73], [4.62, 9.91, 9.03], [4.06, 7.0, 9.03], [2.91, 11.47, 10.84], [5.76, 8.55, 10.84], [2.48, 8.86, 10.82], [0.41, 5.94, 10.82], [4.12, 7.06, 12.55], [4.55, 9.98, 12.55], [2.89, 8.74, 12.86], [0.0, 5.83, 12.86], [1.66, 10.41, 13.18], [1.23, 7.5, 13.18], [2.86, 6.0, 14.91], [0.04, 8.92, 14.91], [3.31, 8.63, 14.91], [5.36, 11.54, 14.91], [1.23, 7.5, 16.65], [1.66, 10.41, 16.65], [0.0, 5.83, 16.96], [2.89, 8.74, 16.96], [4.55, 9.98, 17.28], [4.12, 7.06, 17.28], [2.93, 11.47, 19.01], [5.75, 8.56, 19.01], [2.47, 8.85, 19.01], [0.42, 5.93, 19.01], [4.09, 7.08, 20.78], [4.6, 9.94, 20.88], [2.86, 8.76, 21.06], [0.04, 5.84, 21.1], [1.74, 10.49, 21.41], [1.19, 7.62, 21.19], [2.92, 6.01, 22.89], [0.01, 8.85, 23.14], [3.04, 8.54, 23.3], [5.52, 11.63, 23.15], [1.44, 7.04, 25.82], [1.41, 10.12, 25.26], [5.77, 5.46, 25.01], [2.89, 8.51, 25.4], [4.3, 10.13, 25.38], [4.29, 7.02, 25.88], [5.74, 7.65, 49.27], [5.75, 9.11, 48.29], [4.3, 10.64, 48.3], [5.74, 0.56, 48.13], [4.3, 6.49, 48.22], [4.3, 2.18, 47.93], [5.75, 3.59, 47.51], [4.3, 8.41, 46.96], [5.74, 5.58, 46.8], [4.3, 10.32, 46.06], [5.74, 0.17, 45.93], [4.3, 1.69, 45.76], [5.75, 7.52, 45.75], [5.74, 3.3, 45.57], [4.3, 4.85, 45.41], [5.75, 9.51, 44.78], [4.3, 6.72, 44.42], [5.74, 11.39, 43.86], [4.3, 1.26, 43.68], [5.74, 2.83, 43.49], [4.3, 8.66, 43.49], [4.3, 4.4, 43.31], [5.74, 5.93, 43.11], [4.3, 10.59, 42.55], [5.74, 7.81, 42.15], [4.3, 0.83, 41.59], [5.74, 2.35, 41.4], [4.3, 3.92, 41.22], [5.74, 9.75, 41.21], [5.74, 5.49, 41.03], [4.3, 7.01, 40.84], [5.74, 0.03, 40.28], [4.3, 8.9, 39.88], [5.74, 1.91, 39.32], [4.3, 3.44, 39.12], [5.74, 5.01, 38.94], [4.3, 10.84, 38.94], [4.3, 6.58, 38.76], [5.74, 8.1, 38.56], [4.3, 1.11, 38.0], [5.74, 9.99, 37.6], [4.3, 3.0, 37.04], [5.74, 4.53, 36.85], [4.3, 6.1, 36.66], [5.74, 0.27, 36.66], [5.74, 7.67, 36.48], [4.3, 9.19, 36.28], [5.74, 2.2, 35.72], [1.4, 11.08, 35.33], [5.74, 4.09, 34.76], [4.3, 5.61, 34.57], [5.74, 7.19, 34.39], [4.3, 1.36, 34.39], [1.41, 8.75, 34.2], [5.74, 10.28, 34.01], [4.3, 3.29, 33.45], [5.74, 0.51, 33.05], [1.41, 5.18, 32.49], [5.74, 6.7, 32.29], [4.3, 8.27, 32.11], [5.74, 2.45, 32.11], [5.74, 9.84, 31.94], [4.3, 11.35, 31.74], [5.74, 4.38, 31.18], [1.4, 1.58, 30.8], [5.74, 6.3, 30.22], [4.29, 7.81, 30.04], [5.74, 9.37, 29.84], [4.29, 3.54, 29.88], [1.41, 10.91, 29.66], [5.74, 0.76, 29.48], [4.31, 5.5, 28.9], [5.75, 2.64, 28.6], [1.36, 7.37, 27.98], [5.75, 8.8, 27.81], [4.27, 10.42, 27.46], [5.74, 4.51, 27.74], [5.75, 0.36, 27.39], [4.28, 1.94, 27.28], [1.39, 3.76, 26.49], [2.85, 7.65, 49.27], [2.86, 9.11, 48.29], [1.41, 10.64, 48.3], [2.85, 0.56, 48.13], [1.41, 6.49, 48.22], [1.41, 2.18, 47.93], [2.86, 3.59, 47.51], [1.41, 8.41, 46.96], [2.85, 5.58, 46.8], [1.41, 10.32, 46.06], [2.85, 0.17, 45.93], [1.41, 1.69, 45.76], [2.85, 7.52, 45.75], [2.85, 3.3, 45.57], [1.41, 4.85, 45.41], [2.85, 9.51, 44.78], [1.41, 6.72, 44.42], [2.85, 11.39, 43.86], [1.4, 1.26, 43.68], [2.85, 2.83, 43.49], [1.41, 8.66, 43.49], [1.41, 4.4, 43.31], [2.85, 5.93, 43.11], [1.41, 10.59, 42.55], [2.85, 7.81, 42.15], [1.41, 0.83, 41.59], [2.85, 2.35, 41.4], [1.41, 3.92, 41.22], [2.85, 9.75, 41.21], [2.85, 5.49, 41.03], [1.4, 7.01, 40.84], [2.85, 0.03, 40.28], [1.4, 8.9, 39.88], [2.85, 1.91, 39.32], [1.4, 3.44, 39.12], [2.85, 5.01, 38.94], [1.41, 10.84, 38.94], [1.41, 6.58, 38.76], [2.85, 8.1, 38.56], [1.41, 1.11, 38.0], [2.85, 9.99, 37.6], [1.41, 3.0, 37.04], [2.85, 4.53, 36.85], [1.41, 6.1, 36.66], [2.85, 0.27, 36.66], [2.85, 7.67, 36.48], [1.4, 9.19, 36.28], [2.85, 2.2, 35.72], [4.3, 11.08, 35.33], [2.85, 4.09, 34.76], [1.4, 5.61, 34.57], [2.85, 7.19, 34.39], [1.41, 1.36, 34.39], [4.3, 8.75, 34.2], [2.85, 10.28, 34.01], [1.41, 3.29, 33.45], [2.85, 0.51, 33.05], [4.3, 5.18, 32.49], [2.85, 6.7, 32.29], [1.41, 8.27, 32.11], [2.85, 2.45, 32.11], [2.85, 9.84, 31.94], [1.41, 11.35, 31.74], [2.85, 4.38, 31.18], [4.31, 1.58, 30.8], [2.85, 6.3, 30.2], [1.41, 7.81, 30.04], [2.85, 9.36, 29.8], [1.42, 3.54, 29.88], [4.29, 10.91, 29.66], [2.85, 0.78, 29.5], [1.4, 5.5, 28.9], [2.85, 2.67, 28.61], [4.36, 7.36, 27.97], [2.85, 8.84, 27.62], [1.44, 10.41, 27.43], [2.85, 4.66, 27.59], [2.85, 0.41, 27.47], [1.42, 1.94, 27.27], [4.31, 3.76, 26.5]], "relaxed_positions_A": [[3.01, 0.24, 6.87], [5.67, 3.15, 6.88], [3.27, 2.74, 6.73], [5.4, 5.65, 6.73], [1.16, 1.74, 8.47], [1.73, 4.65, 8.47], [0.01, 0.02, 8.73], [2.88, 2.93, 8.73], [4.62, 4.08, 9.03], [4.06, 1.17, 9.03], [2.91, 5.64, 10.84], [5.76, 2.73, 10.84], [2.48, 3.03, 10.82], [0.41, 0.12, 10.82], [4.12, 1.24, 12.55], [4.55, 4.15, 12.55], [2.89, 2.91, 12.86], [0.0, 0.0, 12.86], [1.66, 4.59, 13.18], [1.23, 1.67, 13.18], [2.86, 0.18, 14.91], [0.04, 3.09, 14.91], [3.31, 2.81, 14.91], [5.36, 5.72, 14.91], [1.23, 1.67, 16.65], [1.66, 4.59, 16.65], [0.0, 0.0, 16.96], [2.89, 2.91, 16.96], [4.55, 4.15, 17.28], [4.12, 1.24, 17.28], [2.93, 5.65, 19.01], [5.75, 2.74, 19.01], [2.47, 3.02, 19.01], [0.42, 0.11, 19.01], [4.16, 1.25, 20.67], [4.55, 4.2, 20.98], [2.85, 2.86, 21.07], [0.02, 11.66, 21.02], [1.71, 4.67, 21.21], [1.1, 1.75, 21.14], [2.87, 11.63, 23.43], [5.67, 2.72, 23.04], [3.06, 2.36, 23.0], [5.68, 6.48, 23.23], [1.45, 1.44, 25.16], [1.41, 4.44, 24.01], [5.73, 11.66, 25.19], [2.86, 3.18, 24.98], [4.3, 4.47, 24.08], [4.25, 1.45, 25.25], [3.01, 6.06, 6.87], [5.67, 8.98, 6.88], [3.27, 8.56, 6.73], [5.4, 11.47, 6.73], [1.16, 7.56, 8.47], [1.73, 10.48, 8.47], [0.01, 5.85, 8.73], [2.88, 8.76, 8.73], [4.62, 9.91, 9.03], [4.06, 7.0, 9.03], [2.91, 11.47, 10.84], [5.76, 8.55, 10.84], [2.48, 8.86, 10.82], [0.41, 5.94, 10.82], [4.12, 7.06, 12.55], [4.55, 9.98, 12.55], [2.89, 8.74, 12.86], [0.0, 5.83, 12.86], [1.66, 10.41, 13.18], [1.23, 7.5, 13.18], [2.86, 6.0, 14.91], [0.04, 8.92, 14.91], [3.31, 8.63, 14.91], [5.36, 11.54, 14.91], [1.23, 7.5, 16.65], [1.66, 10.41, 16.65], [0.0, 5.83, 16.96], [2.89, 8.74, 16.96], [4.55, 9.98, 17.28], [4.12, 7.06, 17.28], [2.93, 11.47, 19.01], [5.75, 8.56, 19.01], [2.47, 8.85, 19.01], [0.42, 5.93, 19.01], [4.1, 7.09, 20.79], [4.59, 9.95, 20.88], [2.86, 8.75, 21.05], [0.05, 5.85, 21.1], [1.73, 10.47, 21.42], [1.18, 7.62, 21.18], [2.94, 5.99, 22.9], [0.02, 8.88, 23.09], [3.03, 8.52, 23.32], [5.52, 11.64, 23.15], [1.47, 7.01, 25.94], [1.4, 10.09, 25.28], [5.78, 5.44, 25.01], [2.88, 8.58, 25.41], [4.31, 10.11, 25.4], [4.23, 6.99, 25.99], [5.74, 7.63, 49.31], [5.75, 9.09, 48.32], [4.3, 10.62, 48.34], [5.74, 0.54, 48.16], [4.3, 6.47, 48.25], [4.29, 2.16, 47.97], [5.75, 3.57, 47.55], [4.3, 8.38, 46.99], [5.74, 5.56, 46.83], [4.3, 10.3, 46.1], [5.74, 0.15, 45.97], [4.3, 1.67, 45.8], [5.74, 7.49, 45.78], [5.74, 3.27, 45.61], [4.29, 4.83, 45.44], [5.74, 9.49, 44.81], [4.3, 6.7, 44.46], [5.74, 11.37, 43.9], [4.29, 1.24, 43.71], [5.74, 2.81, 43.53], [4.3, 8.64, 43.53], [4.29, 4.38, 43.35], [5.74, 5.9, 43.15], [4.3, 10.57, 42.59], [5.74, 7.79, 42.19], [4.3, 0.8, 41.63], [5.74, 2.33, 41.43], [4.29, 3.9, 41.25], [5.74, 9.72, 41.25], [5.74, 5.47, 41.07], [4.29, 6.99, 40.87], [5.74, 0.0, 40.31], [4.29, 8.88, 39.91], [5.74, 1.89, 39.35], [4.29, 3.42, 39.16], [5.74, 4.99, 38.97], [4.3, 10.81, 38.97], [4.29, 6.56, 38.79], [5.74, 8.08, 38.6], [4.3, 1.09, 38.03], [5.74, 9.97, 37.64], [4.3, 2.98, 37.08], [5.74, 4.5, 36.88], [4.29, 6.08, 36.7], [5.74, 0.25, 36.7], [5.74, 7.64, 36.52], [4.29, 9.17, 36.32], [5.74, 2.18, 35.76], [1.4, 11.06, 35.36], [5.74, 4.07, 34.8], [4.29, 5.59, 34.61], [5.74, 7.16, 34.42], [4.3, 1.34, 34.42], [1.4, 8.73, 34.24], [5.74, 10.26, 34.04], [4.3, 3.27, 33.48], [5.74, 0.49, 33.09], [1.41, 5.16, 32.52], [5.74, 6.68, 32.33], [4.29, 8.25, 32.15], [5.74, 2.43, 32.15], [5.74, 9.81, 31.98], [4.29, 11.34, 31.77], [5.74, 4.37, 31.21], [1.39, 1.57, 30.83], [5.74, 6.27, 30.26], [4.29, 7.79, 30.05], [5.74, 9.37, 29.89], [4.29, 3.51, 29.91], [1.4, 10.9, 29.69], [5.74, 0.76, 29.49], [4.31, 5.5, 28.92], [5.74, 2.65, 28.61], [1.28, 7.36, 27.96], [5.75, 8.83, 27.85], [4.27, 10.42, 27.49], [5.74, 4.49, 27.74], [5.75, 0.36, 27.37], [4.23, 1.93, 27.29], [1.39, 3.77, 26.49], [2.85, 7.63, 49.31], [2.85, 9.09, 48.32], [1.41, 10.62, 48.34], [2.85, 0.54, 48.16], [1.41, 6.47, 48.25], [1.4, 2.16, 47.97], [2.86, 3.57, 47.55], [1.41, 8.38, 46.99], [2.85, 5.56, 46.83], [1.41, 10.3, 46.1], [2.85, 0.15, 45.97], [1.41, 1.67, 45.8], [2.85, 7.49, 45.78], [2.85, 3.27, 45.61], [1.4, 4.83, 45.44], [2.85, 9.49, 44.81], [1.4, 6.7, 44.46], [2.85, 11.37, 43.9], [1.4, 1.24, 43.71], [2.85, 2.81, 43.53], [1.4, 8.64, 43.53], [1.4, 4.38, 43.35], [2.85, 5.9, 43.15], [1.41, 10.57, 42.59], [2.85, 7.79, 42.19], [1.41, 0.8, 41.63], [2.85, 2.33, 41.43], [1.4, 3.9, 41.25], [2.85, 9.72, 41.25], [2.85, 5.47, 41.07], [1.4, 6.99, 40.87], [2.85, 0.0, 40.31], [1.4, 8.88, 39.91], [2.85, 1.89, 39.35], [1.4, 3.42, 39.16], [2.85, 4.99, 38.97], [1.4, 10.81, 38.97], [1.4, 6.56, 38.79], [2.85, 8.08, 38.6], [1.41, 1.09, 38.03], [2.85, 9.97, 37.64], [1.41, 2.98, 37.08], [2.85, 4.5, 36.88], [1.4, 6.08, 36.7], [2.85, 0.25, 36.7], [2.85, 7.64, 36.52], [1.4, 9.17, 36.32], [2.85, 2.18, 35.76], [4.29, 11.06, 35.36], [2.85, 4.07, 34.8], [1.4, 5.59, 34.61], [2.85, 7.16, 34.42], [1.4, 1.34, 34.42], [4.29, 8.73, 34.24], [2.85, 10.26, 34.04], [1.41, 3.27, 33.48], [2.85, 0.49, 33.09], [4.3, 5.16, 32.52], [2.85, 6.68, 32.33], [1.4, 8.25, 32.15], [2.85, 2.43, 32.15], [2.85, 9.82, 31.97], [1.4, 11.34, 31.77], [2.85, 4.36, 31.21], [4.3, 1.57, 30.83], [2.85, 6.27, 30.23], [1.41, 7.79, 30.05], [2.85, 9.34, 29.8], [1.4, 3.51, 29.91], [4.29, 10.9, 29.69], [2.85, 0.76, 29.54], [1.39, 5.5, 28.92], [2.84, 2.65, 28.64], [4.42, 7.36, 27.96], [2.85, 8.85, 27.63], [1.43, 10.42, 27.47], [2.84, 4.64, 27.61], [2.84, 0.41, 27.5], [1.47, 1.93, 27.27], [4.28, 3.77, 26.51]], "largest_force_eV_per_A": 0.021}, "notes_on_the_results": {"warnings": ["Alone, the slab of MgMoN₂ has states deep in its gap, as a face that isn't fully reconstructed does. Its bare levels, the dipole and the work may therefore be far from a real surface's, and so may the line-up where the crystals hardly bond.", "The joined cell has next to no gap in r²SCAN, so the offsets depend on how the states there are filled.", "The joined cell has rearranged, moving an atom of O in SrZrO₃ by 1.5 Å, and another search could end elsewhere."]}, "run_times": ["structure search with the learned potential PET-MAD and D3 (260 atoms): 577 s on 16 vCPUs (AMD EPYC).", "r²SCAN+rVV10 potentials and edges of a bulk crystal in our DFT code, 2 runs (8 to 20 atoms): 4 to 7 s each on 16 vCPUs (AMD EPYC).", "HSE06 band edges of a bulk crystal in our DFT code (20 atoms): 8 s on 60 vCPUs (AMD EPYC).", "HSE06 band edges of a bulk crystal in our DFT code (8 atoms): 5 s on 16 vCPUs (AMD EPYC).", "r²SCAN+rVV10 relaxation of a slab in our DFT code, 6 runs (100 to 260 atoms): 107 to 3,787 s each on 16 vCPUs (Intel Xeon).", "r²SCAN+rVV10 single point of a slab in our DFT code, 5 runs (100 to 260 atoms): 63 to 670 s each on 16 vCPUs (Intel Xeon)."]}